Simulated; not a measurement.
{"series": "A monolayer of CuBiP₂Se₆, of CuInP₂S₆'s type", "what_changes": "the density of added electrons", "about": "These values are gathered from the members' own records, and the series may have further members that aren't given here. A pair of members is compared in the methods that have both. The methods disagree on it if two put it in opposite orders, each by more than any stated margin, and it's otherwise too close to tell if one is within that margin. Signs are counted likewise. A percentage is null where the mean size is within the margin. Agreement between methods doesn't show that they're right.", "quantities": [{"quantity": "the potential's step in the polar form, in mV", "methods_and_checks": ["Plane-wave PAW DFT in VASP, for free-standing layers with static nuclei, each in its method's own structure. Each layer's type of structure is assumed, and it may never have been made in that form. A step is the electrostatic potential in the vacuum above less that below. The top of the reversal is the highest point of the path by which every cell reverses at once, with the lattice held and with no field or carriers. The response to carriers wasn't checked against measurements in these layers. The atoms are held."], "members": [{"member": "−10×10¹³ electrons/cm²", "r²SCAN+rVV10": 305.2, "PBEsol": 308.9, "PBEsol with spin–orbit coupling": 295.1, "LDA": 301.2}, {"member": "−3×10¹³ electrons/cm²", "r²SCAN+rVV10": 299.4, "PBEsol": 322.6, "PBEsol with spin–orbit coupling": 309.0, "LDA": 319.1}, {"member": "−1×10¹³ electrons/cm²", "r²SCAN+rVV10": 293.8, "PBEsol": 324.4, "PBEsol with spin–orbit coupling": 312.1, "LDA": 323.0}, {"member": "0×10¹³ electrons/cm²", "r²SCAN+rVV10": 289.7, "PBEsol": 324.5, "PBEsol with spin–orbit coupling": 313.1, "LDA": 324.6}, {"member": "+1×10¹³ electrons/cm²", "r²SCAN+rVV10": 279.6, "PBEsol": 313.2, "PBEsol with spin–orbit coupling": 308.0, "LDA": 312.8}, {"member": "+3×10¹³ electrons/cm²", "r²SCAN+rVV10": 268.9, "PBEsol": 297.8, "PBEsol with spin–orbit coupling": 305.5, "LDA": 299.8}], "agreement": {"margin": 0.5, "all methods": {"on_each_member's_sign": {"agree": 6, "disagree": 0}, "on_each_pair's_order": {"agree": 7, "disagree": 8}}, "PBEsol against r²SCAN+rVV10": {"on_each_member's_sign": {"agree": 6, "disagree": 0}, "on_each_pair's_order": {"agree": 8, "disagree": 6, "too_close_to_tell": 1}, "mean_difference": 25.8, "mean_absolute_difference_as_percent_of_the_mean_size": 8.9, "mean_absolute_difference_in_changes_between_members_as_percent_of_their_mean_size": 76.9}, "PBEsol with spin–orbit coupling against r²SCAN+rVV10": {"on_each_member's_sign": {"agree": 6, "disagree": 0}, "on_each_pair's_order": {"agree": 7, "disagree": 8}, "mean_difference": 17.7, "mean_absolute_difference_as_percent_of_the_mean_size": 7.3, "mean_absolute_difference_in_changes_between_members_as_percent_of_their_mean_size": 120.4}, "LDA against r²SCAN+rVV10": {"on_each_member's_sign": {"agree": 6, "disagree": 0}, "on_each_pair's_order": {"agree": 8, "disagree": 7}, "mean_difference": 24.0, "mean_absolute_difference_as_percent_of_the_mean_size": 8.7, "mean_absolute_difference_in_changes_between_members_as_percent_of_their_mean_size": 96.6}}}, {"quantity": "the energy of the top of the reversal over the polar form, in meV per cell", "methods_and_checks": ["Plane-wave PAW DFT in VASP, for free-standing layers with static nuclei, each in its method's own structure. Each layer's type of structure is assumed, and it may never have been made in that form. A step is the electrostatic potential in the vacuum above less that below. The top of the reversal is the highest point of the path by which every cell reverses at once, with the lattice held and with no field or carriers. The response to carriers wasn't checked against measurements in these layers. The atoms are held."], "members": [{"member": "−10×10¹³ electrons/cm²", "r²SCAN+rVV10": 0.49, "PBEsol": -82.93, "LDA": -84.14}, {"member": "−3×10¹³ electrons/cm²", "r²SCAN+rVV10": 45.02, "PBEsol": -6.41, "LDA": -6.5}, {"member": "−1×10¹³ electrons/cm²", "r²SCAN+rVV10": 63.72, "PBEsol": 21.61, "LDA": 21.58}, {"member": "0×10¹³ electrons/cm²", "r²SCAN+rVV10": 74.33, "PBEsol": 36.84, "LDA": 36.78}, {"member": "+1×10¹³ electrons/cm²", "r²SCAN+rVV10": 76.62, "PBEsol": 39.91, "LDA": 39.21}, {"member": "+3×10¹³ electrons/cm²", "r²SCAN+rVV10": 76.61, "PBEsol": 39.61, "LDA": 38.59}], "agreement": {"margin": 0.05, "all methods": {"on_each_member's_sign": {"agree": 4, "disagree": 2}, "on_each_pair's_order": {"agree": 14, "disagree": 0, "too_close_to_tell": 1}}, "PBEsol against r²SCAN+rVV10": {"on_each_member's_sign": {"agree": 4, "disagree": 2}, "on_each_pair's_order": {"agree": 14, "disagree": 0, "too_close_to_tell": 1}, "mean_difference": -48.0, "mean_absolute_difference_as_percent_of_the_mean_size": 85.6, "mean_absolute_difference_in_changes_between_members_as_percent_of_their_mean_size": 57.9}, "LDA against r²SCAN+rVV10": {"on_each_member's_sign": {"agree": 4, "disagree": 2}, "on_each_pair's_order": {"agree": 14, "disagree": 0, "too_close_to_tell": 1}, "mean_difference": -48.5, "mean_absolute_difference_as_percent_of_the_mean_size": 86.5, "mean_absolute_difference_in_changes_between_members_as_percent_of_their_mean_size": 58.0}}}]}